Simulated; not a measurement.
{"series": "The size of Hg on a site of Al in crystals with a gap, at the charge -1", "what_changes": "the host", "about": "These values are gathered from the members' own records, and the series may have further members that aren't given here. A pair of members is compared in the methods that have both. The methods disagree on it if two put it in opposite orders, each by more than any stated margin, and it's otherwise too close to tell if one is within that margin. Signs are counted likewise. A percentage is null where the mean size is within the margin. Agreement between methods doesn't show that they're right.", "quantities": [{"quantity": "the relaxation volume with the Fermi level tied to the valence band's edge, in Å³", "methods_and_checks": ["Plane-wave PAW DFT, from supercells' stresses, with each method on its own lattice. Against measurements, and as a share of their mean size, HSE06 missed the volumes of 12 dopants in Si, Ge, GaAs and diamond by 20% on average, the pressure shifts of 16 levels in Si, Ge, GaAs and InP by 19%, and the traceless dipoles of 6 defects in Si and diamond by 26%, with every clear sign right. Most of those levels' shifts are largely the band's own. No other host was checked, and so no oxide or nitride."], "members": [{"member": "wurtzite AlN", "HSE06": 11.6, "DD-r²SCAN": 11.6, "r²SCAN": 11.8}, {"member": "α-Al2O3", "HSE06": 14.3, "DD-r²SCAN": 14.0, "r²SCAN": 14.4}], "agreement": {"margin": 0.7, "all methods": {"on_each_member's_sign": {"agree": 2, "disagree": 0}, "on_each_pair's_order": {"agree": 1, "disagree": 0}}, "DD-r²SCAN against HSE06": {"on_each_member's_sign": {"agree": 2, "disagree": 0}, "on_each_pair's_order": {"agree": 1, "disagree": 0}, "mean_difference": -0.15, "mean_absolute_difference_as_percent_of_the_mean_size": 1.2, "mean_absolute_difference_in_changes_between_members_as_percent_of_their_mean_size": 11.1}, "r²SCAN against HSE06": {"on_each_member's_sign": {"agree": 2, "disagree": 0}, "on_each_pair's_order": {"agree": 1, "disagree": 0}, "mean_difference": 0.15, "mean_absolute_difference_as_percent_of_the_mean_size": 1.2, "mean_absolute_difference_in_changes_between_members_as_percent_of_their_mean_size": 3.7}}}]}